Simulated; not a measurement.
{"property": "migration barrier, by several methods", "host": "SiGe", "host_structure": "ordered zinc-blende", "defect": "interstitial Zr", "charge": 0, "unpaired_electrons": 2, "definition": "The highest point of the lowest path that was found on which the guest can travel without end in at least one direction, counted from the defect's lowest form (a form is a relaxed local minimum), at a fixed charge and spin. As for diffusion in equilibrium, the path needn't pass through that form, though a guest that starts there has to get out of it first. The guest may take a host atom's site while that atom stays beside it (within 3.3 Å for the lowest form, unless the path has a lower one, and about 4.7 Å on the way, or 0.3 Å more in the larger cell). It leaves out the energy to form the defect, and any trapping at others. That path is r²SCAN's, for travel in all three dimensions. A rough first look in r²SCAN tried the charges +2, +1 and 0. This one was taken as the lowest of those over part of the gap. It needn't be the stable one at a given Fermi level.", "in_every_method": "The structures are r²SCAN's, in fixed supercells on the host's r²SCAN lattice, and the other methods' values are at those. A method shares the doubts of those that it builds on. There is no zero-point, thermal or spin–orbit term, and the two functionals have no added dispersion term. The number of unpaired electrons is held.", "check_against_measurements": "The measured barriers were of guests and vacancies, mostly in silicon, all under 2.1 eV, and none of a halogen. RPA+ and CCSD(T) came no nearer than r²SCAN. The search can miss a lower form or path, which no later method would mend, and a measured barrier can include trapping or be along a harder direction.", "methods": [{"method": "r²SCAN", "program": "dft", "how": "Plane-wave PAW DFT, on the host's r²SCAN lattice, with the supercell fixed and all atoms free. Forms were relaxed from many starts and joined by climbing-image elastic bands, in r²SCAN at 420 eV, in 64 sites with 2×2×2 k-points. The search then went on from its low forms and hops in 216 sites with one mean-value k-point. In all it took 139 relaxations and 87 bands in r²SCAN. r²SCAN's barrier is from single points on the deciding structures, at 520 eV with 2×2×2 k-points. Those runs were made earlier, and aren't among the times below.", "known_error": "It missed 20 measured barriers in covalent semiconductors by 0.11 eV on average (at worst 0.75 too low).", "barrier_eV": 2.09}, {"method": "HSE06", "program": "dft", "how": "r²SCAN's value, plus the change from r²SCAN to HSE06 in self-consistent single points, in 64 sites at 520 eV with 2×2×2 k-points.", "known_error": "It missed 20 measured barriers in covalent semiconductors by 0.14 eV on average (at worst 0.76 too low).", "barrier_eV": 2.16}, {"method": "RPA+ on r²SCAN's orbitals", "program": "dft", "how": "r²SCAN's value, plus the change from r²SCAN to exact exchange with random-phase correlation and a local short-range correction, evaluated once on r²SCAN's orbitals. That is for the whole cell of 64 sites at 500 eV, without the cores' correlation, at the one k-point (½, ½, 0).", "known_error": "It missed 19 measured barriers in covalent semiconductors by 0.11 eV on average (at worst 0.78 too low). Another k-point moved its change by up to 0.24 eV in a test with a small gap, and by 0.03 or less in four others.", "doubts": ["Some of these results are doubtful; see the notes after them."], "barrier_eV": 2.16, "each_run_with_its_scf": ["27.4 minutes on 32 vCPUs, with 23 GiB", "23.2 minutes on 32 vCPUs, with 23 GiB"], "notes_on_the_results": {"doubts": ["r²SCAN's gap at that k-point is only 0.45 eV in one structure, and the RPA is unsure at small gaps."]}}, {"method": "RPA+ on HSE06's orbitals", "program": "dft", "how": "HSE06's value, plus the change from HSE06 to exact exchange with random-phase correlation and a local short-range correction, evaluated once on HSE06's orbitals. That is for the whole cell of 64 sites at 500 eV, without the cores' correlation, at the one k-point (½, ½, 0).", "known_error": "It missed 20 measured barriers in covalent semiconductors by 0.11 eV on average (at worst 0.77 too low). Other k-points moved its change by up to 0.05 eV in five hops in Si and Ge.", "doubts": ["Some of these results are doubtful; see the notes after them."], "barrier_eV": 2.17, "each_run_with_its_scf": ["20.6 minutes on 32 vCPUs, with 33 GiB", "29.6 minutes on 32 vCPUs, with 33 GiB"], "notes_on_the_results": {"doubts": ["The program warned of gap_may_close, as given below."]}}, {"method": "CCSD(T) embedded in RPA+", "program": "dft", "how": "The value in RPA+ on HSE06's orbitals, plus the change when coupled cluster with singles, doubles and perturbative triples replaces it for a region around the defect, in the same cell and at the same k-point. It keeps about 8 to 11 virtual natural orbitals for each occupied one, with an MP2 correction for more. The rest of the crystal stays in RPA+.", "known_error": "It missed 20 measured barriers in covalent semiconductors by 0.11 eV on average (at worst 0.73 too low). A larger region or more virtual orbitals moved it by up to 0.03 eV in five simple closed-shell hops.", "why_null": "It wasn't run, since a region of whole shells, with all the nearest neighbours of the atoms that change, would have over about 33 occupied orbitals, the limit that was set for these machines' memory.", "barrier_eV": null}], "warnings_in_those_runs": {"gap_may_close": "In an SCF for embedding: The band gap may be spurious or overestimated because this calculation uses exact exchange with too few k-points."}, "structures": {"about": "r²SCAN's places in the smaller cell, in Å, of the atoms near the change, at the minimum and then at the saddle, where like atoms are paired by nearness. The saddle needn't lie beside the minimum, so the arrows needn't show a single hop, and an atom's periodic image may be nearer to the guest than the place that is shown.", "unit_cell_ang": [[5.545, 0.0, 0.0], [0.0, 5.545, 0.0], [0.0, 0.0, 5.545]], "supercell_ang": [[0.0, 0.0, 11.09], [11.09, 0.0, 0.0], [0.0, 11.09, 0.0]], "atoms": ["Zr 0.00 0.00 0.00 → 0.66 -0.69 0.67", "Si 1.44 1.44 1.44 → 1.61 1.58 1.32", "Si 1.50 -1.45 -1.46 → 1.63 -1.32 -1.59", "Si -1.46 -1.45 1.50 → -1.68 -1.52 1.51", "Si -1.46 1.50 -1.46 → -1.32 1.30 -1.30", "Ge -0.01 -2.85 -0.01 → -0.25 -3.01 0.05", "Ge -0.03 -0.02 2.89 → -0.24 -0.05 2.99", "Ge 2.90 -0.02 -0.02 → 3.07 0.14 -0.14", "Ge -2.85 -0.01 -0.01 → -2.84 -0.03 0.02", "Ge -0.01 0.00 -2.85 → 0.04 -0.01 -2.80", "Ge -0.03 2.89 -0.02 → 0.04 2.80 0.00"]}, "run_times": ["r²SCAN single point, in the DFT code, 2 runs (65 atoms): 49 to 63 s each on 16 vCPUs (AMD EPYC).", "HSE06 single point, in the DFT code, 2 runs (65 atoms): 362 to 422 s each on 16 vCPUs (AMD EPYC).", "RPA+ single point on r²SCAN's orbitals, in the DFT code, 2 runs (65 atoms): 1,394 to 1,646 s each on 32 vCPUs (AMD EPYC).", "RPA+ single point on HSE06's orbitals, in the DFT code, 2 runs (65 atoms): 1,235 to 1,776 s each on 32 vCPUs (AMD EPYC)."]}